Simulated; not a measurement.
{"property": "nucleation of a metal on a surface: a small cluster, flat against heaped", "metal": "Ir", "atoms": 3, "substrate": "bare monoclinic HfO₂(-111)", "series": ["Ir clusters on bare monoclinic HfO₂(-111), by the number of atoms", "Clusters of 3 atoms on bare monoclinic HfO₂(-111), by the metal", "Clusters of 3 Ir atoms, by the substrate"], "slab": "The slab was cut from the bulk crystal, with 3 trilayers, of which the lowest is held. Its back is bare and relaxed. Its cell has 108 atoms.", "method": "Plane-wave PAW DFT, with a dipole correction, a 2×2 k-mesh and 0.03 eV of Gaussian smearing, from which the energies are extrapolated to none. r²SCAN+rVV10 (cutoff 570 eV) chose the structures. PBEsol (510 eV) and rev-vdW-DF2 (510 eV) relaxed those again wherever they give a value, with no wider search. All are on r²SCAN+rVV10's lattice. In the DFT code each final energy had a search for lower electronic states with collinear spins, which doesn't try every magnetic order. There is no spin–orbit, zero-point or thermal term, and no vibrations were calculated. The free atom is in each method's lowest state, which needn't be the real atom's.", "search": "The learned potentials PET-MAD-S v1.6.0 and PET-OMat-S v1.0.0 (with D3) and a third one relaxed 370 random, grown and altered starts, and any that split or came within 4.3 Å of its periodic image was dropped. r²SCAN+rVV10 at 450 eV on a 1×1 k-mesh shifted off Γ began to relax 20 of their low structures, and went on with 7, of which 4 had the full settings. A potential also chose some of the relaxations' steps, but every structure here ends on DFT's own forces (at most 0.06 eV/Å, or 0.08 in the other relaxed methods). In rev-vdW-DF2 the lone adatom is a lower one, at another site or spin than the one that is printed, from a separate search for its diffusion in the same cell. The clusters had no such search, so that is left out of the agreement on the binding's sign.", "definitions": "A cluster is heaped if an atom sits on top of others, or stands over 1.2 Å above one and clearly further from the slab, so an upright one counts. Any other is called flat, and can be tilted, puckered or even three-dimensional. Either may be a saddle. One under which a bond of the slab has parted counts apart, as reacted. Reactions, alloying and defects weren't searched for. But for their difference, the energies are of the lower of flat and heaped, and a positive binding is a gain.", "known_errors": "This method missed our own marks against measurements. In r²SCAN+rVV10, dimers' binding on metals had a median error of 47% (0.09 eV; always guessing the measured median gives 34%), too strong in 6 of 14, with the right sign in 10 of 11 changes over 0.1 eV. Lone atoms' binding, nearly all on metals, had a median error of 26% (0.53 eV; always guessing the measured median gives 15%), too strong in 21 of 26, with the right sign in 48 of 62 changes over 0.1 eV. Whether the flat cluster of six is the lower gave the observed wetting in 50 of 59 pairs, and wrongly said 'wets' in 9 and 'does not wet' in 0, while guessing that metals alone are wetted gets 50. No nitride, silica or passivated face was among these. A search of twice the effort from another seed, on 25 random pairs of this sort, ended over 0.1 eV lower for 8 of 129 structures and as much higher for 1 (by at most 1.2 eV, or 11% of that one's binding against free atoms). It found 6 forms that the first hadn't, and missed 3. With a denser mesh (and a metal one layer thicker) or a wider sheet, the binding per atom of 12 clusters of four against free atoms moved by at most 0.09 eV (2%). Heaped less flat moved by at most 0.11 eV (10% of its mean size), but for one case whose new search missed the lowest heap, by 2.0 eV.", "doubts": ["Some of these results are doubtful; see the notes after them."], "energies_eV": {"heaped less flat, for the whole cluster (positive if flat is lower)": {"r²SCAN+rVV10": -0.69, "PBEsol": -0.84, "rev-vdW-DF2": -0.82}, "binding per atom, against lone adatoms": {"r²SCAN+rVV10": 1.7, "PBEsol": 1.9, "rev-vdW-DF2": 1.78}, "binding of the last atom, against a lone adatom": {"r²SCAN+rVV10": 2.65, "PBEsol": 3.03, "rev-vdW-DF2": 2.88}, "energy per atom over the bulk metal": {"r²SCAN+rVV10": 2.88, "PBEsol": 2.97, "rev-vdW-DF2": 2.8}, "binding per atom, against free atoms": {"r²SCAN+rVV10": 4.7, "PBEsol": 5.41, "rev-vdW-DF2": 4.91}}, "agreement_on_the_sign": {"heaped less flat, for the whole cluster (positive if flat is lower)": "all 3 methods agree", "binding per atom, against lone adatoms": "all 2 methods agree"}, "reacted_over_the_lowest_intact_in_r²SCAN+rVV10_eV": -0.39, "structures_in_r²SCAN+rVV10": {"surface_cell_ang": [[11.87, 0.0], [-4.94, 11.03]], "flat": {"shape": "planar", "raised_atoms": 0, "distances_between_neighbours_ang": [2.48, 2.48, 2.53], "each_atom's_nearest_in_the_slab_ang": ["O 2.13, O 2.32", "O 2.04", "O 2.16"], "heights_over_the_clean_slab's_highest_atom_but_H_ang": [0.65, 0.61, 1.07], "largest_move_of_a_slab_atom_but_H_ang": 0.51, "bader_charge_e": -0.08, "atoms'_Hirshfeld_moments_muB": [-0.7, 0.5, 1.2], "moment_of_the_cell_muB": 1.0, "highest_filled_and_lowest_empty_level_on_the_mesh_from_the_vacuum_eV": [-5.11, -3.98], "binding_within_the_cluster_lifted_off_and_frozen_eV": 7.57, "binding_of_that_frozen_cluster_to_the_slab_eV": 5.84, "distance_to_its_periodic_image_ang": 9.6, "atoms_from_its_middle_ang": ["Ir -0.43 1.38 -0.13", "Ir -0.93 -1.10 -0.17", "Ir 1.36 -0.28 0.30"], "nearest_slab_atoms_ang": ["O -1.57 -1.22 -2.11", "O -0.64 3.42 -0.72", "O 2.55 -1.11 -1.31", "O -0.79 1.23 -2.41", "O -1.18 -3.44 -0.74", "Hf 0.49 -0.58 -2.22", "Hf 0.60 2.82 -2.29", "Hf -2.73 0.61 -1.91", "Hf -2.87 -2.86 -1.71", "Hf 3.54 0.91 -1.62", "O -3.91 -0.99 -1.23", "O -3.30 2.71 -1.33", "O 2.43 2.83 -1.25"]}, "heaped": {"shape": "planar", "raised_atoms": 1, "distances_between_neighbours_ang": [2.31, 2.41, 2.64], "each_atom's_nearest_in_the_slab_ang": ["O 2.07, O 2.10", "Hf 4.02", "O 2.14, O 2.21"], "heights_over_the_clean_slab's_highest_atom_but_H_ang": [0.7, 2.49, 0.44], "largest_move_of_a_slab_atom_but_H_ang": 0.57, "bader_charge_e": -0.09, "atoms'_Hirshfeld_moments_muB": [0.0, 0.9, 0.1], "moment_of_the_cell_muB": 1.0, "highest_filled_and_lowest_empty_level_on_the_mesh_from_the_vacuum_eV": [-4.65, -3.83], "binding_within_the_cluster_lifted_off_and_frozen_eV": 7.77, "binding_of_that_frozen_cluster_to_the_slab_eV": 6.32, "distance_to_its_periodic_image_ang": 9.9, "atoms_from_its_middle_ang": ["Ir -0.27 -1.33 -0.51", "Ir 0.24 0.04 1.28", "Ir 0.03 1.28 -0.77"], "nearest_slab_atoms_ang": ["O -0.51 -3.28 -1.15", "O -0.92 -1.10 -2.49", "O -0.18 1.39 -2.90", "O -0.04 3.45 -1.19", "Hf 1.13 -0.43 -2.61", "Hf -2.12 0.75 -2.36", "Hf 1.23 2.95 -2.72", "Hf -2.26 -2.71 -2.15", "O -3.30 -0.85 -1.70", "O -2.71 2.86 -1.77", "O 1.50 -2.47 -3.15"]}, "reacted": {"shape": "planar", "distances_between_neighbours_ang": [2.43, 2.43, 2.46], "each_atom's_nearest_in_the_slab_ang": ["O 1.88", "O 1.84", "O 1.95"], "heights_over_the_clean_slab's_highest_atom_but_H_ang": [0.84, 0.67, 0.96], "slab_bonds_parted": {"Hf–O": 3}, "largest_move_of_a_slab_atom_but_H_ang": 2.18, "bader_charge_e": -0.21, "atoms'_Hirshfeld_moments_muB": [0.6, 0.3, -0.1], "moment_of_the_cell_muB": 1.0, "highest_filled_and_lowest_empty_level_on_the_mesh_from_the_vacuum_eV": [-5.54, -4.6], "distance_to_its_periodic_image_ang": 9.8, "atoms_from_its_middle_ang": ["Ir -1.40 0.06 0.02", "Ir 0.64 -1.25 -0.16", "Ir 0.75 1.19 0.14"], "nearest_slab_atoms_ang": ["O 1.14 -2.99 0.21", "O -3.26 0.14 0.16", "O 1.25 2.73 -0.94", "Hf 2.15 -0.01 -1.97", "Hf -0.98 -1.37 -2.35", "Hf -0.50 2.53 -2.15", "Hf -3.81 0.44 -1.72", "O 0.18 0.61 -2.79", "O -2.47 1.97 -2.10", "Hf 2.09 -3.60 -1.50", "O 3.15 -1.78 -1.94", "O 0.19 -3.11 -2.89"]}}, "lone_adatom": {"binding_against_the_free_atom_eV": {"r²SCAN+rVV10": 3.0, "PBEsol": 3.51, "rev-vdW-DF2": 3.12}, "in_r²SCAN+rVV10": {"each_atom's_nearest_in_the_slab_ang": ["O 1.99, O 2.19"], "heights_over_the_clean_slab's_highest_atom_but_H_ang": [0.43], "largest_move_of_a_slab_atom_but_H_ang": 0.43, "bader_charge_e": -0.08, "atoms'_Hirshfeld_moments_muB": [0.7], "moment_of_the_cell_muB": 1.0, "highest_filled_and_lowest_empty_level_on_the_mesh_from_the_vacuum_eV": [-5.19, -3.68]}}, "free_atom's_unpaired_electrons": {"r²SCAN+rVV10": 3.0, "PBEsol": 3.0, "rev-vdW-DF2": 3.0, "HSE06+D3(BJ)": 3.0}, "bulk_metal_cohesive_energy_eV": {"r²SCAN+rVV10": 7.58, "PBEsol": 8.38, "rev-vdW-DF2": 7.71}, "clean_slab_in_r²SCAN+rVV10": {"band_edges_from_the_vacuum_on_a_2x2_mesh_through_Gamma_eV": [-6.84, -2.35]}, "other_runs": "Those of the lone adatom, the clean slab and the other references are in this pair's record of two atoms, and each smaller cluster's in its own.", "notes_on_the_results": {"doubts": ["With 1, 2 and 3 Ir a reacted structure lies lower in r²SCAN+rVV10, so the intact ones that the energies use are only metastable."]}, "run_times": ["relaxations with a learned potential, and not DFT, 4 runs (111 atoms): 1 to 17 s each on one shared H100.", "search for a cluster's structures on the learned potential PET-MAD-S v1.6.0 (111 atoms): 598 s on 8 vCPUs (Intel Xeon).", "search for a cluster's structures on the learned potential PET-OMat-S v1.0.0 (111 atoms): 920 s on 8 vCPUs (AMD EPYC).", "r²SCAN+rVV10 points of a first look at a cluster, in the DFT code, 12 runs (111 atoms): 379 to 684 s each on 8 vCPUs (AMD EPYC, Intel Xeon).", "r²SCAN+rVV10 points of a first look at a cluster (first steps chosen on PET-MAD-S v1.6.0, corrected to them), in the DFT code, 5 runs (111 atoms): 516 to 742 s each on 8 vCPUs (AMD EPYC).", "r²SCAN+rVV10 points of a first look at a cluster (first steps chosen on PET-OMat-S v1.0.0, corrected to them), in the DFT code, 3 runs (111 atoms): 501 to 919 s each on 8 vCPUs (AMD EPYC).", "r²SCAN+rVV10 points that relax a cluster (first steps chosen on PET-OMat-S v1.0.0, corrected to them), in the DFT code, 3 runs (111 atoms): 539 to 635 s each on 8 vCPUs (AMD EPYC).", "r²SCAN+rVV10 points that relax a cluster, in the DFT code, 3 runs (111 atoms): 380 to 607 s each on 8 vCPUs (AMD EPYC).", "r²SCAN+rVV10 points that relax a cluster (first steps chosen on PET-MAD-S v1.6.0, corrected to them), in the DFT code (111 atoms): 504 s on 8 vCPUs (AMD EPYC).", "r²SCAN+rVV10 points that relax a cluster, with the search for lower states, in the DFT code, 2 runs (111 atoms): 1,349 to 1,910 s each on 16 vCPUs (AMD EPYC, Intel Xeon).", "r²SCAN+rVV10 points that relax a cluster, with the search for lower states (first steps chosen on PET-OMat-S v1.0.0, corrected to them), in the DFT code, 2 runs (111 atoms): 1,405 to 1,675 s each on 16 vCPUs (AMD EPYC, Intel Xeon).", "PBEsol points that relax a cluster, with the search for lower states, in the DFT code, 2 runs (111 atoms): 642 to 925 s each on 16 vCPUs (AMD EPYC, Intel Xeon).", "rev-vdW-DF2 points that relax a cluster, with the search for lower states, in the DFT code, 2 runs (111 atoms): 574 to 1,659 s each on 16 vCPUs (Intel Xeon).", "r²SCAN+rVV10 single points of a cluster lifted off its slab, with the search for lower states, in the DFT code, 2 runs (3 atoms): 260 to 279 s each on 8 vCPUs (AMD EPYC)."]}